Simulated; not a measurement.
{"formula": "Lu2O2(CO3)", "space_group": "Cmcm", "property": "effective masses", "method": {"name": "r²SCAN without spin–orbit coupling or phonons, as the bare bands' conductivity masses, averaged over each edge's carriers at 300 K", "program": "The DFT code and BoltzTraP2 26.3.1", "known_error": "In our tests against HSE06 with spin–orbit coupling, r²SCAN's mean masses were 8% off for the electrons of 12 semiconductors and 13% off for the holes of nine, which were mostly too light."}, "notes": ["A carrier's mass is the harmonic mean over directions.", "The distance to the next band is the least at one k-point, among the states within 0.1 eV of the edge.", "r²SCAN puts lutetium's filled 4f level too high, so it may form the valence top here or mix into it, where a real crystal's doesn't.", "Coordinates of k are in the reciprocal axes of the conventional cell.", "The remaining notes are on the crystal's structure and ground state.", "The gap in r²SCAN is typically 20 to 30% too narrow, by our tests."], "values": {"electron_mass_mₑ": 1.3, "electron_masses_by_direction_mₑ": {"along a": 1.1, "along b": 1.1, "along c": 2.0}, "electron_density_of_states_mass_mₑ": 2.1, "effective_density_of_conduction_states_at_300_K_per_cm3": 7.4e+19, "conduction_bottom_at": "near k = (0.32, 1, 0)", "distance_to_the_next_conduction_band_eV": 0.0, "hole_mass_mₑ": 1.9, "hole_masses_by_direction_mₑ": {"along c": 1.2, "along b": 2.0, "along a": 4.0}, "hole_density_of_states_mass_mₑ": 3.3, "effective_density_of_valence_states_at_300_K_per_cm3": 1.5e+20, "valence_top_at": "near k = (0.27, 1, 0)", "distance_to_the_next_valence_band_eV": 0.07}, "structure": {"cell": {"a": 3.675, "b": 6.77, "c": 14.778}, "sites": [["Lu", "8f", 0, 0.1645, 0.0925], ["C", "4c", 0, 0.4317, 0.25], ["O", "4c", 0, 0.2451, 0.25], ["O", "8f", 0, 0.1619, 0.5578], ["O", "8f", 0, 0.4793, 0.673]], "relaxed_in": "r²SCAN", "starting_structure": "a guess, made by putting other elements into another crystal's structure, and relaxing or resizing it with learned potentials"}, "ground_state": {"method": "r²SCAN", "program": "dft", "energy_above_hull_meV_per_atom": 0, "magnetic_order": "none"}, "run_times": {"this_property": ["r²SCAN single point with band energies, 5 runs (16 atoms, 48 k-points): from 8 s (bands at 72 k-points) to 27 s (bands at 320 k-points) on 16 vCPUs, summing to 75 s.", "r²SCAN single point with band energies (16 atoms, 48 k-points, bands at 2 k-points): 13 s on 4 vCPUs (Intel Xeon).", "BoltzTraP2, band interpolation and Boltzmann transport (16 atoms, 6 bands, 545 irreducible k-points): 7 s on 4 vCPUs (AMD EPYC).", "Together these used 21 vCPU-minutes."]}}